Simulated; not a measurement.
{"formula": "Tl4PoSe5", "space_group": "I4/m", "property": "plasma frequency and Fermi velocity", "method": {"name": "r²SCAN+rVV10", "program": "The DFT code and BoltzTraP2 26.3.1", "known_error": "In our tests on 28 metals, its plasma frequencies missed the measured ones by 13% in the median and were mostly too high, most of all in the magnets Fe and FeSn, at 1.7 and 2.6 times the measured."}, "notes": ["BoltzTraP2 interpolated the bands from 2130 irreducible k-points. The sums over the Fermi surface are at 300 K, without spin–orbit coupling. The plasma frequency is Drude's, unscreened. All electrons are taken to have one mean free path λ, which isn't calculated. Correlations that make electrons heavier are left out.", "The remaining notes are on the crystal's structure and ground state.", "Nearly all the compounds of Po from which the hull is built are copies of like elements' compounds, so a missing competing phase is likelier than usual."], "structure": {"cell": {"a": 9.653, "c": 5.987}, "sites": [["Tl", "8h", 0.1973, 0.4041, 0], ["Po", "2a", 0, 0, 0], ["Se", "2b", 0, 0, 0.5], ["Se", "8h", 0.0985, 0.7162, 0]], "relaxed_in": "r²SCAN+rVV10", "starting_structure": "a guess, made by putting other elements into another crystal's structure, with its cell estimated from like compounds, by learned potentials and a fit to DFT's volumes"}, "values": {"plasma_frequency_eV": 3.76, "rms_fermi_velocity_1e5_m_per_s": 5.66, "resistivity_times_mean_free_path_1e-16_ohm_m2": 20.5, "lowest_plasma_frequency_eV": 2.87, "highest_plasma_frequency_eV": 5.09, "resistivity_times_mean_free_path_along_best_axis_1e-16_ohm_m2": 11.8, "resistivity_times_mean_free_path_along_worst_axis_1e-16_ohm_m2": 32.6}, "ground_state": {"method": "r²SCAN+rVV10", "program": "dft", "energy_above_hull_meV_per_atom": 35, "magnetic_order": "none"}, "notes_on_the_results": {"notes": ["The plasma frequency is 2.87 eV in the ab plane and 5.09 along c, with a root mean square of 3.76. On their own k-mesh, these sums have 0.47 states per eV and atom at the Fermi level.", "The resistivity times λ is 32.6 × 10⁻¹⁶ Ω m² in the ab plane and 11.8 along c, with a harmonic mean of 20.5."]}, "run_times": {"this_property": ["r²SCAN+rVV10 single point with band energies, 10 runs (10 atoms, 160 k-points): from 21 s (bands at 42 k-points) to 1.9 min (bands at 1,065 k-points) on 16 vCPUs, summing to 9.4 min.", "BoltzTraP2, band interpolation and Boltzmann transport, 5 runs (10 atoms, 5 bands): from 3 s (42 irreducible k-points) to 23 s (2,130 irreducible k-points) on 4 vCPUs (AMD EPYC), summing to 39 s.", "Together these used 2.5 vCPU-hours."]}}